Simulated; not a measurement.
{"formula": "YGe2", "space_group": "Cmmm", "property": "plasma frequency and Fermi velocity", "method": {"name": "r²SCAN", "program": "The DFT code and BoltzTraP2 26.3.1", "known_error": "In our tests on 28 metals, its plasma frequencies missed the measured ones by 13% in the median and were mostly too high, most of all in the magnets Fe and FeSn, at 1.7 and 2.6 times the measured."}, "notes": ["BoltzTraP2 interpolated the bands from 292 irreducible k-points. The sums over the Fermi surface are at 300 K, without spin–orbit coupling. The plasma frequency is Drude's, unscreened. All electrons are taken to have one mean free path λ, which isn't calculated. Correlations that make electrons heavier are left out.", "The remaining notes are on the crystal's structure and ground state.", "A crystal with this formula and space group has been made, but this one began from another, predicted structure, and needn't have the same arrangement of atoms."], "caution": "The crystal's structure or ground state is in some doubt; see the notes after the results.", "structure": {"cell": {"a": 3.912, "b": 16.53, "c": 3.987}, "sites": [["Y", "4i", 0, 0.3611, 0], ["Ge", "2a", 0, 0, 0], ["Ge", "2c", 0.5, 0, 0.5], ["Ge", "4j", 0, 0.203, 0.5]], "relaxed_in": "r²SCAN", "starting_structure": "a guess, made by putting other elements into a known structure and scaling its cell"}, "values": {"plasma_frequency_eV": 4.82, "rms_fermi_velocity_1e5_m_per_s": 7.01, "resistivity_times_mean_free_path_1e-16_ohm_m2": 16.4, "lowest_plasma_frequency_eV": 2.57, "highest_plasma_frequency_eV": 5.65, "resistivity_times_mean_free_path_along_best_axis_1e-16_ohm_m2": 12.3, "resistivity_times_mean_free_path_along_worst_axis_1e-16_ohm_m2": 37.3}, "ground_state": {"method": "r²SCAN", "program": "dft", "energy_above_hull_meV_per_atom": 44, "magnetic_order": "none"}, "notes_on_the_results": {"notes": ["The plasma frequency is 5.65 eV along a, 5.58 along c and 2.57 along b, with a root mean square of 4.82. On their own k-mesh, these sums have 0.39 states per eV and atom at the Fermi level.", "The resistivity times λ is 12.3 × 10⁻¹⁶ Ω m² along a, 13.3 along c and 37.3 along b, with a harmonic mean of 16.4.", "The remaining notes are on the crystal's structure and ground state.", "Another structure of this formula, one built by analogy with a form of TmGe₂, in space group Cmcm, lies 10 meV per atom below the crystal."]}, "run_times": {"this_property": ["r²SCAN single point with band energies (6 atoms, 360 k-points, bands at 112 k-points): 10 s on 4 vCPUs (AMD EPYC).", "r²SCAN single point with band energies, 2 runs (6 atoms, 360 k-points): 8 s (bands at 292 k-points) and 9 s (bands at 320 k-points) on 16 vCPUs (AMD EPYC).", "BoltzTraP2, band interpolation and Boltzmann transport, 2 runs (6 atoms, 4 bands): 5 s (292 irreducible k-points) and 6 s (112 irreducible k-points) on 4 vCPUs (AMD EPYC).", "Together these used 5.9 vCPU-minutes."]}}